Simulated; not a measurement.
{"property": "how strain changes a point defect's energies", "host": "orthorhombic Si2N2O", "formula": "Si2N2O", "defect": "a vacancy of N", "symbol": "v_N", "method": "Plane-wave PAW DFT, in a supercell of 160 sites with one k-point away from Γ, Gaussian smearing of 0.01 eV and no symmetry, at 0 K and without vibrations, dispersion or spin–orbit coupling. Each charge starts from its own lowest site, structure and spin, which a search of many sites, rebonded shapes and random moves had found in r²SCAN and HSE06, without strain and with an older build. HSE06 relaxed the atoms to 0.005 eV/Å without strain, and to 0.01 at each strain of the series. DD-r²SCAN and r²SCAN each moved the atoms again, without strain. Each method has its own lattice and elastic constants, and its cutoff's middle is 510 eV in HSE06, 570 eV in DD-r²SCAN and 570 eV in r²SCAN. DD-r²SCAN is a dielectric-dependent global hybrid on r²SCAN, whose 31.1% of exact exchange is the inverse of r²SCAN's optical permittivity. Each relaxed cell was searched for lower electronic states, with an open shell's net spin held. A strained one starts from the unstrained structure and magnetic order, so another form may come lower under strain. Dipoles come from the stress less the perfect supercell's, averaged over the defect's own symmetry. Charged formation energies have Kumagai and Oba's correction, with r²SCAN's static permittivity and its slope in the strain. Their dipoles take the band edge's own slope, in place of the program's estimated offset.", "known_error": "Against measurements, and as a share of their mean size, HSE06 missed the volumes of 12 dopants in Si, Ge, GaAs and diamond by 20% on average, the pressure shifts of 16 levels in Si, Ge, GaAs and InP by 19%, and the traceless dipoles of 6 defects in Si and diamond by 26%, with every clear sign right. Most of those levels' shifts are largely the band's own. No other host was checked, and so no oxide or nitride.", "definitions": "Strain and stress are positive in tension. The conventional cell's a lies along x and its b in the plane of x and y, and tensors are listed as xx, yy, zz, yz, xz and xy. The elastic dipole is minus the formation energy's slope in the strain, with the atoms' chemical potentials fixed. The relaxation volume is that energy's slope in the pressure, where 1 Å³ is 6.24 meV/GPa. It's the crystal's change of volume at a fixed number of sites. An atom's listed neighbours are only its nearest, and may leave out bonds that are over about a tenth longer. So these volumes and the series leave out the new site that a vacancy's atom may take elsewhere, which its formation volume and enthalpy would include. A charged defect's values depend on where its electrons go, and have the Fermi level tied to the valence band's top unless they name the conduction band. Where a strain splits either edge, dipoles and slopes take its mean, while the series takes the highest valence state and the lowest conduction one. Under biaxial strain the crystal is a film on the named plane with a free face, and under uniaxial stress a bar along the named direction with free sides, both by linear elasticity. The values hold only for the printed form and its copies under the host's symmetry. Any form on an unlike site or along an unlike bond wasn't strained, though it can lie close in energy and have slopes of the other sign.", "notes": ["At the charge 0: The search met a lower arrangement of the same atoms, as another defect or with the host rebuilt, so this one is only metastable.", "By the search it can also take the charge -2 and +3, at which it wasn't strained.", "All the methods share a supercell and k-point that needn't have the host's symmetry. Where an unpaired electron has nearly equal orbitals to choose from, that can pick one or turn the dipole.", "At a biaxial strain of -2% in HSE06, the charge 0 may have changed its form, as an atom moved 0.66 Å and its energy is 347 meV lower than the stresses account for."], "host_crystal": {"space_group": "Cmc2_1", "a_b_c_Å": {"HSE06": [8.887, 5.506, 4.857], "DD-r²SCAN": [8.832, 5.474, 4.829], "r²SCAN": [8.885, 5.501, 4.856]}, "volume_per_atom_Å3": {"HSE06": 11.88, "DD-r²SCAN": 11.67, "r²SCAN": 11.87}, "bulk_modulus_GPa": {"HSE06": 143, "DD-r²SCAN": 147, "r²SCAN": 134}, "elastic_constants_in_HSE06_GPa": {"C11": 337, "C12": 91, "C13": 59, "C22": 260, "C23": 39, "C33": 337, "C44": 143, "C55": 64, "C66": 80}, "band_gap_eV": {"HSE06": 6.59, "DD-r²SCAN": 8.2, "r²SCAN": 5.63}, "gap_under_pressure_meV_per_GPa": {"HSE06": 57.8, "DD-r²SCAN": 63.2, "r²SCAN": 66.4}, "dipole_to_add_per_unit_charge_for_the_conduction_band_in_HSE06_eV": [11.1, 5.8, 9.1, 0.0, 0.0, 0.0]}, "states": [{"charge": 1, "net_spin_μB": 0, "structure_in_HSE06": {"point_group_within_0.1_Å": "1", "in_words": "A site of N, which in the perfect crystal has 3 neighbours at a mean 1.72 Å, is empty, with 3 Si at 1.67 to 1.74 Å from its middle.", "nearest_atoms_Å": ["Si 0.33 -0.14 -1.63", "Si -0.93 -1.25 0.74", "Si 0.35 1.53 0.75"]}, "elastic_dipole_eV": {"HSE06": [-7.2, -5.9, -8.3, 0.3, 2.4, -3.3], "DD-r²SCAN": [-7.7, -6.3, -8.6, 0.4, 2.5, -3.5], "r²SCAN": [-7.1, -6.1, -8.2, 0.3, 2.4, -3.3]}, "relaxation_volume_Å3": {"HSE06": -7.9, "DD-r²SCAN": -8.1, "r²SCAN": -8.4}, "relaxation_volume_with_the_Fermi_level_at_the_conduction_band_Å3": {"HSE06": 1.4, "DD-r²SCAN": 2.0, "r²SCAN": 2.2}, "slopes_of_the_formation_energy": {"meV_per_%_of_biaxial_strain": {"(0 0 1)": {"HSE06": 107, "DD-r²SCAN": 117, "r²SCAN": 112}}, "meV_per_%_of_strain_under_uniaxial_stress": {"[1 0 0]": {"HSE06": 41, "DD-r²SCAN": 46, "r²SCAN": 42}}}}, {"charge": 0, "net_spin_μB": 1, "structure_in_HSE06": {"point_group_within_0.04_Å": "1", "in_words": "A site of N, which in the perfect crystal has 3 neighbours at a mean 1.72 Å, is empty, with 1 Si at 1.44 Å, 1 Si at 1.68 Å and 1 Si at 1.83 Å from its middle. The host's other largest moves are O by 0.30 Å. The largest moments, in μB, are 0.34 on Si, 0.16 on Si and 0.14 on Si.", "nearest_atoms_Å": ["Si 0.24 0.17 -1.41", "Si -0.91 1.28 0.60", "Si 0.47 -1.63 0.69", "O 1.84 0.45 -1.63"]}, "elastic_dipole_eV": {"HSE06": [-1.5, 2.6, -12.3, -3.2, 4.5, -0.1], "DD-r²SCAN": [-1.7, 2.6, -12.4, -4.4, 4.8, -0.3], "r²SCAN": [-1.3, 2.6, -12.1, -3.2, 4.4, -0.2]}, "relaxation_volume_Å3": {"HSE06": -3.8, "DD-r²SCAN": -3.7, "r²SCAN": -3.7}, "slopes_of_the_formation_energy": {"meV_per_%_of_biaxial_strain": {"(0 0 1)": {"HSE06": -47, "DD-r²SCAN": -42, "r²SCAN": -42}}, "meV_per_%_of_strain_under_uniaxial_stress": {"[1 0 0]": {"HSE06": 6, "DD-r²SCAN": 9, "r²SCAN": 6}}}}, {"charge": -1, "net_spin_μB": 0, "structure_in_HSE06": {"point_group_within_0.1_Å": "1", "in_words": "A site of N, which in the perfect crystal has 3 neighbours at a mean 1.72 Å, is empty, with 1 Si at 1.24 Å and 2 Si at 1.69 to 1.80 Å from its middle. The host's other largest moves are Si by 0.48 Å, O by 0.42 Å and O by 0.30 Å.", "nearest_atoms_Å": ["Si 0.26 0.07 -1.21", "Si -0.91 1.31 0.57", "Si 0.56 -1.61 0.56", "O 1.84 0.47 -1.63", "O 2.10 -2.17 0.67"]}, "elastic_dipole_eV": {"HSE06": [3.6, 6.7, -12.8, -0.8, 4.9, -2.1], "DD-r²SCAN": [4.0, 7.0, -13.3, -1.0, 5.2, -2.3], "r²SCAN": [4.0, 7.1, -12.3, -0.8, 4.9, -2.2]}, "relaxation_volume_Å3": {"HSE06": -0.7, "DD-r²SCAN": -0.5, "r²SCAN": 0.2}, "relaxation_volume_with_the_Fermi_level_at_the_conduction_band_Å3": {"HSE06": -9.9, "DD-r²SCAN": -10.6, "r²SCAN": -10.5}, "slopes_of_the_formation_energy": {"meV_per_%_of_biaxial_strain": {"(0 0 1)": {"HSE06": -140, "DD-r²SCAN": -146, "r²SCAN": -141}}, "meV_per_%_of_strain_under_uniaxial_stress": {"[1 0 0]": {"HSE06": -32, "DD-r²SCAN": -36, "r²SCAN": -34}}}}], "levels": [{"transition": "(+1/0)", "above_the_valence_band_eV": {"HSE06": 2.99, "DD-r²SCAN": 3.87, "r²SCAN": 2.33}, "growth_of_its_distance_from_the_valence_band_meV_per_GPa": {"HSE06": 25, "DD-r²SCAN": 27, "r²SCAN": 30}, "growth_of_its_distance_from_the_conduction_band_meV_per_GPa": {"HSE06": 33, "DD-r²SCAN": 36, "r²SCAN": 37}}, {"transition": "(0/-1)", "above_the_valence_band_eV": {"HSE06": 3.58, "DD-r²SCAN": 4.67, "r²SCAN": 3.02}, "growth_of_its_distance_from_the_valence_band_meV_per_GPa": {"HSE06": 20, "DD-r²SCAN": 21, "r²SCAN": 24}, "growth_of_its_distance_from_the_conduction_band_meV_per_GPa": {"HSE06": 38, "DD-r²SCAN": 43, "r²SCAN": 42}}], "agreement_of_the_methods": "Each of the defect's volumes and slopes has 3 methods. Of the 14 that aren't close to zero, they agree on every sign, and their range is a median 11% of the largest size. They agree on the order of the charges' volumes.", "series_in_HSE06": {"hydrostatic_pressure": {"volume_change_%": [-1.5, 0.0, 1.5], "pressure_GPa": [2.08, 0.0, -2.21], "band_gap_eV": [6.716, 6.587, 6.467], "charge_+1": {"change_in_formation_energy_meV": [-112, 0, 96], "the_same_at_the_conduction_band_meV": [17, 0, -25], "mean_distance_from_an_empty_site_of_N_to_its_neighbours_Å": [1.692, 1.71, 1.731]}, "charge_0": {"change_in_formation_energy_meV": [-54, 0, 48], "mean_distance_from_an_empty_site_of_N_to_its_neighbours_Å": [1.638, 1.65, 1.664]}, "charge_-1": {"change_in_formation_energy_meV": [-7, 0, 9], "mean_distance_from_an_empty_site_of_N_to_its_neighbours_Å": [1.567, 1.575, 1.583]}, "(+1/0)_above_the_valence_band_eV": [3.044, 2.986, 2.939], "(0/-1)_above_the_valence_band_eV": [3.625, 3.577, 3.538]}, "biaxial_strain_on_(0 0 1)": {"strain_%": [-2.0, -1.0, 0.0, 1.0, 2.0], "stress_GPa": [-6.86, -3.59, 0.0, 3.87, 7.85], "volume_change_per_unit_strain": 1.71, "band_gap_eV": [6.892, 6.735, 6.587, 6.447, 6.306], "rise_of_the_valence_top_beyond_its_mean_slope_meV": [-27, -7, 0, -6, -22], "charge_+1": {"change_in_formation_energy_meV": [-284, -126, 0, 84, 124], "the_same_at_the_conduction_band_meV": [20, 22, 0, -57, -158], "mean_distance_from_an_empty_site_of_N_to_its_neighbours_Å": [1.674, 1.69, 1.71, 1.735, 1.763]}, "charge_0": {"change_in_formation_energy_meV": [-407, 37, 0, -57, -135], "mean_distance_from_an_empty_site_of_N_to_its_neighbours_Å": [1.609, 1.643, 1.65, 1.663, 1.681]}, "charge_-1": {"change_in_formation_energy_meV": [290, 142, 0, -142, -294], "mean_distance_from_an_empty_site_of_N_to_its_neighbours_Å": [1.559, 1.566, 1.575, 1.585, 1.598]}, "(+1/0)_above_the_valence_band_eV": [2.863, 3.148, 2.986, 2.846, 2.728], "(0/-1)_above_the_valence_band_eV": [4.274, 3.683, 3.577, 3.492, 3.418]}, "uniaxial_stress_along_[1 0 0]": {"strain_%": [-1.0, 0.0, 1.0], "stress_GPa": [-2.97, 0.0, 3.0], "volume_change_per_unit_strain": 0.53, "band_gap_eV": [6.659, 6.587, 6.501], "charge_+1": {"change_in_formation_energy_meV": [-43, 0, 38], "the_same_at_the_conduction_band_meV": [29, 0, -49], "mean_distance_from_an_empty_site_of_N_to_its_neighbours_Å": [1.705, 1.71, 1.716]}, "charge_0": {"change_in_formation_energy_meV": [-11, 0, 1], "mean_distance_from_an_empty_site_of_N_to_its_neighbours_Å": [1.648, 1.65, 1.652]}, "charge_-1": {"change_in_formation_energy_meV": [26, 0, -38], "mean_distance_from_an_empty_site_of_N_to_its_neighbours_Å": [1.572, 1.575, 1.578]}, "(+1/0)_above_the_valence_band_eV": [3.018, 2.986, 2.95], "(0/-1)_above_the_valence_band_eV": [3.615, 3.577, 3.538]}}, "run_times": ["HSE06 relaxation and search for lower states of the perfect supercell, in the DFT code (160 atoms): 24 s on one H200.", "HSE06 relaxation and search for lower states, in the DFT code, 4 runs (159 atoms): 1,276 to 2,914 s each on 8 vCPUs (AMD EPYC 9755, Intel Xeon).", "HSE06 relaxations and searches for lower states under strain of the perfect supercell, in the DFT code, 3 runs (160 atoms): 44 to 80 s each on one H200.", "HSE06 relaxations and searches for lower states under strain, in the DFT code, 3 runs (159 atoms): 7,904 to 9,378 s each on 8 vCPUs (Intel Xeon).", "DD-r²SCAN relaxation and search for lower states of the perfect supercell, in the DFT code (160 atoms): 47 s on one H200.", "DD-r²SCAN relaxation and search for lower states, in the DFT code, 3 runs (159 atoms): 766 to 2,381 s each on 16 vCPUs (AMD EPYC, Intel Xeon).", "r²SCAN relaxation and search for lower states of the perfect supercell, in the DFT code (160 atoms): 101 s on 8 vCPUs (AMD EPYC).", "r²SCAN relaxation and search for lower states, in the DFT code, 3 runs (159 atoms): 134 to 245 s each on 8 vCPUs (Intel Xeon)."]}